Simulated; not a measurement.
{"series": "Paramagnetic pairs with Ga on a site of Si in 4H-SiC, at the charge 0", "what_changes": "its partner (a small v is a vacancy)", "about": "These values are gathered from the members' own records, and the series may have further members that aren't given here. A pair of members is compared in the methods that have both. The methods disagree on it if two put it in opposite orders, each by more than any stated margin, and it's otherwise too close to tell if one is within that margin. Signs are counted likewise. A percentage is null where the mean size is within the margin. Agreement between methods doesn't show that they're right.", "quantities": [{"quantity": "the principal hyperfine coupling of ¹³C, for the shell and along the axis where it's largest in HSE06, in MHz", "methods_and_checks": ["These are calculated by DFT in VASP, in HSE06, a dielectric-dependent PBE0, r²SCAN and PBEsol, all at HSE06's static structure, with no spin–orbit coupling. Even in the hybrids, a small isotropic part can be off by tens of per cent or more for that reason, as each record's tests on radicals show. Each cell has one k-point. For the same spin density a coupling goes as 1/S. Against measured couplings, HSE06's median error in size was 7% for nuclei other than transition-metal guests' own, which passed our check, and 39% for those, which missed it: d³ and d⁵ ions were too small, and the d⁷ and d⁸ ions of Co, Ni and Cu too large."], "members": [{"member": "Be_Si, S = 1/2", "note": "on the hexagonal site of Si and the hexagonal site of Si; its spin is spread widely; perhaps not the lowest state. In PBEsol this coupling differs between the one k-point and a mesh by 20% of the larger."}, {"member": "C_Si, S = 1/2", "note": "on the hexagonal site of Si and the quasi-cubic site of Si", "HSE06": 132.0, "DD-PBE0": 114.0, "r²SCAN": 141.0, "PBEsol": 74.5}, {"member": "C_i, S = 1/2", "note": "on the quasi-cubic site of Si", "HSE06": 148.0, "DD-PBE0": 141.0, "r²SCAN": 159.0, "PBEsol": 129.0}, {"member": "Mg_Si, S = 3/2", "note": "on the hexagonal site of Si and the quasi-cubic site of Si", "HSE06": 46.8, "DD-PBE0": 42.4, "r²SCAN": 58.9, "PBEsol": 34.1}, {"member": "O_C, S = 1/2", "note": "on the hexagonal site of Si and the quasi-cubic site of C", "HSE06": 32.4, "DD-PBE0": 32.6, "r²SCAN": 33.9, "PBEsol": 32.7}, {"member": "O_i, S = 1/2", "note": "on the quasi-cubic site of Si", "HSE06": 213.0, "DD-PBE0": 202.0, "r²SCAN": 269.0, "PBEsol": 175.0}, {"member": "S_C, S = 1/2", "note": "on the hexagonal site of C and the hexagonal site of Si; its one k-point may be rough; its spin is spread widely; perhaps not the lowest state. In PBEsol this coupling differs between the one k-point and a mesh by 45% of the larger.", "HSE06": 42.3}, {"member": "Si_C, S = 1/2", "note": "on the hexagonal site of Si and the quasi-cubic site of C", "HSE06": 27.3, "DD-PBE0": 25.6, "r²SCAN": 32.5, "PBEsol": 22.3}, {"member": "Ti_Si, S = 1/2", "note": "on the hexagonal site of Si and the quasi-cubic site of Si; its spin is spread widely. In PBEsol this coupling differs between the one k-point and a mesh by 14% of the larger."}, {"member": "v_C, S = 1/2", "note": "on the hexagonal site of Si and the quasi-cubic site of C", "HSE06": 34.0, "DD-PBE0": 32.9, "r²SCAN": 37.3, "PBEsol": 29.8}]}, {"quantity": "the principal hyperfine coupling of ²⁹Si, for the shell and along the axis where it's largest in HSE06, in MHz", "methods_and_checks": ["These are calculated by DFT in VASP, in HSE06, a dielectric-dependent PBE0, r²SCAN and PBEsol, all at HSE06's static structure, with no spin–orbit coupling. Even in the hybrids, a small isotropic part can be off by tens of per cent or more for that reason, as each record's tests on radicals show. Each cell has one k-point. For the same spin density a coupling goes as 1/S. Against measured couplings, HSE06's median error in size was 7% for nuclei other than transition-metal guests' own, which passed our check, and 39% for those, which missed it: d³ and d⁵ ions were too small, and the d⁷ and d⁸ ions of Co, Ni and Cu too large."], "members": [{"member": "Be_Si, S = 1/2", "note": "on the hexagonal site of Si and the hexagonal site of Si; its spin is spread widely; perhaps not the lowest state"}, {"member": "C_Si, S = 1/2", "note": "on the hexagonal site of Si and the quasi-cubic site of Si", "HSE06": 28.2, "DD-PBE0": 24.1, "PBEsol": 14.4}, {"member": "C_i, S = 1/2", "note": "on the quasi-cubic site of Si", "HSE06": -108.0, "DD-PBE0": -106.0, "r²SCAN": -112.0, "PBEsol": -101.0}, {"member": "Mg_Si, S = 3/2", "note": "on the hexagonal site of Si and the quasi-cubic site of Si. In PBEsol this coupling differs between the one k-point and a mesh by 15% of the larger.", "HSE06": 11.2, "DD-PBE0": 10.1, "r²SCAN": 10.8, "PBEsol": 7.64}, {"member": "O_C, S = 1/2", "note": "on the hexagonal site of Si and the quasi-cubic site of C", "HSE06": -343.0, "DD-PBE0": -311.0, "r²SCAN": -397.0, "PBEsol": -239.0}, {"member": "O_i, S = 1/2", "note": "on the quasi-cubic site of Si", "HSE06": -64.7, "DD-PBE0": -66.4, "r²SCAN": -68.1, "PBEsol": -69.9}, {"member": "S_C, S = 1/2", "note": "on the hexagonal site of C and the hexagonal site of Si; its one k-point may be rough; its spin is spread widely; perhaps not the lowest state. In PBEsol this coupling differs between the one k-point and a mesh by 32% of the larger.", "HSE06": -52.9}, {"member": "Si_C, S = 1/2", "note": "on the hexagonal site of Si and the quasi-cubic site of C", "HSE06": -155.0, "DD-PBE0": -147.0, "r²SCAN": -166.0, "PBEsol": -138.0}, {"member": "Ti_Si, S = 1/2", "note": "on the hexagonal site of Si and the quasi-cubic site of Si; its spin is spread widely. In PBEsol this coupling differs between the one k-point and a mesh by 37% of the larger."}, {"member": "v_C, S = 1/2", "note": "on the hexagonal site of Si and the quasi-cubic site of C", "HSE06": -489.0, "DD-PBE0": -470.0, "r²SCAN": -525.0, "PBEsol": -426.0}]}]}